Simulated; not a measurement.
{"formula": "BaPt2Si2", "space_group": "C2/m", "property": "orbital make-up of the electronic states", "method": {"name": "r²SCAN, with Löwdin's projections of the states", "program": "our DFT code", "known_error": "In our tests on 61 crystals, our DFT code and VASP agreed within 0.05 eV on a centre and 1 point on a share nine times in ten, but another choice of orbitals often changes a share by 10 to 60% of itself, and typically moves a centre by 0.1 eV, or by 0.3 for an early metal's d and 0.7 for a metal's p."}, "notes": ["Our DFT code projects the states on free atoms' orbitals, made orthogonal by Löwdin's method, and our own script averages over energy, so counts and shares are approximate.", "A shell's centre is the mean energy of the middle 80% of its filled states, over all its element's atoms, and its marks are the means around their 10% and 90% points. Its count includes its share of the bonds, so a formally empty shell has one too.", "Energies are from the Fermi level, and states are counted down to −12 eV, or −17 for Ba 5p and Si 3p. A shell may have gaps between its marks, so its centre is a mean and needn't be a level. Weight in a distant band can pull a mark far out, and the centre too.", "Densities of states are of both spins, and are converged to about 5%, except beside narrow peaks and in dips. Those at the Fermi level are averaged over about 0.1 eV, so beside a steep edge they take in its tail.", "The rest of the states lies in shells that aren't named, such as most elements' outer s, or in no orbital, as between the atoms. Most metals' empty p shells aren't projected on, so their neighbours' counts and shares take in part of that weight.", "The empty d shell of Ba is projected on for the shares, and not for the counts.", "The d shell of Ba is wide enough to take in part of the neighbours' states, so its weight at the Fermi level can be too high.", "These states are calculated without spin–orbit coupling, which would split Ba 5p and Pt 5d."], "caution": "The crystal's structure or ground state is in some doubt; see the notes after the results.", "values": {"filled_shells": {"Ba 5p": {"electrons_per_atom": 6.0, "centre_eV": -13.87, "lower_mark_eV": -14.0, "upper_mark_eV": -13.4}, "Pt 5d": {"electrons_per_atom": 9.0, "centre_eV": -4.27, "lower_mark_eV": -6.7, "upper_mark_eV": -2.2}, "Si 3p": {"electrons_per_atom": 3.1, "centre_eV": -3.65, "lower_mark_eV": -7.6, "upper_mark_eV": -0.7}}, "states_at_the_fermi_level_per_eV_per_atom": 0.28, "mean_states_per_eV_per_atom_in_ranges_from_the_fermi_level": {"−1.5 to 0 eV": 0.4, "−0.3 to 0 eV": 0.27, "0 to 0.3 eV": 0.28, "0 to 1.5 eV": 0.38}, "shares_at_the_fermi_level_percent": {"Si 3p": 39, "Pt 5d": 29, "Ba 5d": 16, "the rest": 16}, "states_at_the_fermi_level_per_eV_per_atom_of_its_element": {"Ba 5d": 0.23, "Pt 5d": 0.2, "Si 3p": 0.27}}, "structure": {"cell": {"a": 5.589, "b": 6.927, "c": 6.262, "beta": 112.12}, "sites": [["Ba", "2a", 0, 0, 0], ["Pt", "4h", 0, 0.2081, 0.5], ["Si", "4i", 0.3728, 0, 0.6477]], "relaxed_in": "r²SCAN", "starting_structure": "a guess, made by putting other elements into a known structure and scaling its cell"}, "ground_state": {"method": "r²SCAN", "program": "our DFT code", "energy_above_hull_meV_per_atom": 101, "magnetic_order": "none"}, "notes_on_the_results": {"notes": ["Within 1.5 eV of the Fermi level the density of states, per eV and atom and averaged over about 0.1 eV, is highest (0.53) at −0.95 eV. Within 1.5 eV of the Fermi level it is lowest (0.27) at −0.05 eV.", "The remaining notes are on the crystal's structure and ground state.", "The crystal's relaxation moved far from the starting structure.", "The crystal lies 101 meV per atom above another structure of this formula, one built by analogy with a form of BaRu₂Ge₂, in space group C2/c."]}, "run_times": {"this_property": ["Our DFT code, r²SCAN single point with density of states, 2 runs (5 atoms, 486 k-points, 3,072-point k-mesh for the density of states): 23 to 45 s each on 16 vCPUs (Intel Xeon).", "Of these, the runs added for the analysis of the shells (methods run: r²SCAN) used 6.1 vCPU-minutes.", "Of these, the runs added for the analysis of the Fermi level (methods run: r²SCAN) used 12 vCPU-minutes.", "A calculation may also rest on runs that weren't added for it."]}}